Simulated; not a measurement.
{"material": "C2/m HgCdO₂(100) on Fm-3m GeTe(100)", "family": "junctions of semiconductors and insulators", "design": {"substrate": "GeTe Fm-3m", "film": "HgCdO2", "fit": 1}, "method": "One abrupt interface between two stoichiometric slabs in vacuum, at 0 K, with the film strained to the substrate. Indices are on the axes of each space group's standard setting. Each crystal was relaxed beforehand in r²SCAN+rVV10 in VASP. The learned potential PET-MAD ranked its faces and endings, and with D3 chose the arrangement, and but for magnetic metals and some other magnets set the film's thinning and inner displacements and each slab's far face, which DFT holds as they are. r²SCAN+rVV10 in our DFT code (PAW, 480 eV, dipole correction) relaxed up to 6 Å on each side of the interface, and the same atoms of each slab alone, for up to three pairs of endings. The values are those of the pair with the highest work of separation less the cost of its two cuts, which is the potential's less what the bare slabs gain in DFT. Band edges are those of the unstrained bulk crystals in HSE06, plus any spin–orbit shift from r²SCAN in VASP, lined up by the atoms' potentials in each slab's middle, and followed to the interface along any field there.", "check_against_measurements": {"summary": "The valence offsets were compared with published measurements on 103 pairs, whatever face was measured, and the conduction offsets on 40, many of them derived from measured gaps. They were 0.91 and 0.93 eV off (root mean square). Half of the valence offsets were within 0.38 eV, but 19 missed by over 1 eV, and the worst by 3.9 eV. Sorted afterwards, those with a face that is said to be made neutral by a partly filled plane, or with a warning of a field, did no better than predicting no change, and those with a gap of over 6 eV were about 1.2 eV off. The work and the dipole are unchecked. About a fifth of the library was added after this comparison: most of its magnets, ordered alloys and semimetals, every crystal of over 24 atoms, and those with Pr, Nd or a noble gas.", "properties": {"valence offset": {"bar": "missed, with a mean error in a change of 0.92 eV, against a bar of 0.35 and 1.76 for predicting no change", "least_change_taken_as_resolved": "0.95 eV"}, "conduction offset": {"bar": "missed, with a mean error in a change of 0.70 eV, against a bar of 0.35 and 1.42 for predicting no change", "least_change_taken_as_resolved": "0.95 eV"}}}, "known_limit": "Our DFT code often warns that a k-mesh, which is shifted off Γ, lacks the crystal's symmetry. For 107 bulk crystals with that warning, the HSE06 gaps were within 0.1 eV of VASP's. Its effect on the slabs is untested.", "warnings": ["Spin–orbit coupling may close or invert GeTe's gap, which these edges don't allow for, so they may be out by a few tenths of an eV.", "Nothing tests how far the two crystals would react in time, or whether this interface could be grown. Other faces, endings or oxygen contents can give very different values."], "caution": "Some of these results are doubtful; see the notes after them.", "substrate": {"formula": "GeTe", "space_group": "Fm-3m", "lattice_lengths_A": [5.945, 5.945, 5.945], "face": "(100)", "cells_in_the_ending": 1, "outer_planes_before_relaxing": "GeTe, GeTe at 3.0 Å", "on_the_relaxed_bare_face": "each element's outermost atom lies at a depth of 0.0 Å for Te and 0.2 Å for Ge", "hse06_gap_eV": 0.28, "r2scan_rvv10_gap_without_spin_orbit_coupling_eV": 0.12, "spin_orbit_coupling_included": true, "bare_ionisation_energy_eV": 4.33, "bare_electron_affinity_eV": 4.05}, "film": {"formula": "HgCdO2", "space_group": "C2/m", "lattice_lengths_A": [6.019, 3.463, 6.466], "face": "(100)", "cells_in_the_ending": 1, "outer_planes_before_relaxing": "O, HgCd at 0.7 Å, O at 1.4 Å, O at 2.9 Å", "on_the_relaxed_bare_face": "each element's outermost atom lies at a depth of 0.0 Å for O, 0.5 Å for Hg and 0.6 Å for Cd", "note": "The lattice lengths are the unstrained crystal's, and the bare levels the strained film's.", "hse06_gap_eV": 1.85, "r2scan_rvv10_gap_without_spin_orbit_coupling_eV": 0.79, "spin_orbit_coupling_included": true, "bare_ionisation_energy_eV": 6.47, "bare_electron_affinity_eV": 4.62}, "fit": "4 cells of HgCdO₂(100) on 5 of GeTe(100), with [02-1] along [01-3], in 88.3 Å² and 208 atoms; the film is strained by +2.8% and −4.0% in the plane and +0.2% along its normal", "values": {"valence_offset_eV": -2.12, "conduction_offset_eV": -0.56, "work_of_separation_J_per_m2": 0.71, "shortest_distance_across_A": 1.79, "interface_dipole_eV": 0.01, "alignment": "a broken gap (type III), with the lower conduction edge in HgCdO₂ and the higher valence edge in GeTe"}, "standard_errors": {"valence_offset_eV": 0.2, "conduction_offset_eV": 0.2, "interface_dipole_eV": 0.2}, "definitions": {"valence_offset_eV": "The film's valence edge less the substrate's.", "conduction_offset_eV": "The film's conduction edge less the substrate's.", "work_of_separation_J_per_m2": "The energy to part the interface into two relaxed slabs, with the film still strained.", "shortest_distance_across_A": "The shortest distance between an atom of the substrate and one of the film.", "interface_dipole_eV": "How far joining raises the film's levels against the substrate's, from where a common vacuum level puts them.", "standard_errors": "Rough allowances for tied endings, a field in a slab, charge in r²SCAN's bands or a semimetal's gap on the k-mesh. They aren't statistical, and leave out the method's own error."}, "search": ["the learned potential PET-MAD, with D3's dispersion, relaxed 32 placings, and has a work of separation of 0.69 J/m² for this one", "GeTe ends, before relaxing and in one cell of its face, in GeTe, GeTe at 3.0 Å", "HgCdO₂ ends, before relaxing and in one cell of its face, in O, HgCd at 0.7 Å, O at 1.4 Å, O at 2.9 Å"], "other_endings": [], "bonding": "shortest distance across 1.79 Å (O–Ge, the film's atom first); contacts within 1.17 times their covalent radii and 0.7 Å of both atoms' shortest: O–Ge 3.4 per nm² at 1.79–1.96 Å, Hg–Ge 1.1 per nm² at 2.80 Å", "structure": {"cell_A": [[4.204, 8.407, 0.0], [-8.407, 4.204, 0.0], [0.0, 0.0, 60.48]], "symbols": "Ge Te Ge Te Ge Te Ge Te Ge Te Ge Te Ge Te Ge Te Ge Te Ge Te Ge Te Ge Te Ge Te Ge Te Ge Te Ge Te Ge Te Ge Te Ge Te Ge Te Ge Te Ge Te Ge Te Ge Te Ge Te Ge Te Ge Te Ge Te Ge Te Ge Te Ge Te Ge Te Ge Te Ge Te Ge Te Ge Te Ge Te Ge Te Ge Te Ge Te O Hg Cd O O Hg Cd O O Hg Cd O O Hg Cd O O Hg Cd O O Hg Cd O O Hg Cd O O Hg Cd O O Hg Cd O O Hg Cd O O Hg Cd O O Hg Cd O O Hg Cd O O Hg Cd O O Hg Cd O O Hg Cd O O Hg Cd O O Hg Cd O O Hg Cd O O Hg Cd O O Hg Cd O O Hg Cd O O Hg Cd O O Hg Cd O O Hg Cd O O Hg Cd O O Hg Cd O O Hg Cd O O Hg Cd O O Hg Cd O O Hg Cd O O Hg Cd O", "substrate_atoms": 80, "positions_from_the_learned_potential_A": [[-2.1, 6.47, 7.99], [-4.2, 4.08, 7.81], [-4.21, 4.3, 10.65], [-2.1, 6.2, 10.77], [-2.1, 6.31, 13.79], [-4.2, 4.2, 13.79], [-4.2, 4.2, 16.76], [-2.1, 6.31, 16.76], [-2.1, 6.31, 19.74], [-4.2, 4.2, 19.74], [-4.2, 4.2, 22.71], [-2.1, 6.31, 22.71], [-2.03, 6.43, 25.88], [-4.21, 4.17, 25.66], [-4.76, 4.13, 29.19], [-2.03, 6.34, 28.73], [-2.1, 10.68, 7.99], [-4.2, 8.29, 7.81], [-4.21, 8.5, 10.65], [-2.1, 10.41, 10.77], [-2.1, 10.51, 13.79], [-4.2, 8.41, 13.79], [-4.2, 8.41, 16.76], [-2.1, 10.51, 16.76], [-2.1, 10.51, 19.74], [-4.2, 8.41, 19.74], [-4.2, 8.41, 22.71], [-2.1, 10.51, 22.71], [-2.08, 10.69, 25.66], [-4.19, 8.35, 25.76], [-4.33, 8.55, 28.51], [-2.15, 10.41, 28.45], [-6.3, 6.47, 7.99], [-4.2, 12.49, 7.81], [-0.0, 0.09, 10.65], [-6.3, 6.2, 10.77], [-6.31, 6.31, 13.79], [0.0, 0.0, 13.79], [0.0, 0.0, 16.76], [-6.31, 6.31, 16.76], [-6.31, 6.31, 19.74], [0.0, 0.0, 19.74], [0.0, 0.0, 22.71], [-6.31, 6.31, 22.71], [-6.31, 6.42, 25.81], [-4.19, 12.58, 25.77], [-0.12, 0.34, 28.57], [-6.34, 6.32, 28.58], [2.1, 6.47, 7.99], [0.0, 4.08, 7.81], [-0.0, 4.3, 10.65], [2.1, 6.2, 10.77], [2.1, 6.31, 13.79], [0.0, 4.2, 13.79], [0.0, 4.2, 16.76], [2.1, 6.31, 16.76], [2.1, 6.31, 19.74], [0.0, 4.2, 19.74], [0.0, 4.2, 22.71], [2.1, 6.31, 22.71], [2.03, 6.46, 25.71], [0.03, 4.18, 25.67], [0.22, 4.72, 29.18], [2.22, 6.45, 28.57], [-2.1, 2.27, 7.99], [0.0, 8.29, 7.81], [-0.0, 8.5, 10.65], [-2.1, 2.0, 10.77], [-2.1, 2.1, 13.79], [0.0, 8.41, 13.79], [0.0, 8.41, 16.76], [-2.1, 2.1, 16.76], [-2.1, 2.1, 19.74], [0.0, 8.41, 19.74], [0.0, 8.41, 22.71], [-2.1, 2.1, 22.71], [-2.14, 2.34, 25.88], [0.01, 8.38, 25.63], [-0.11, 8.58, 28.89], [-2.08, 2.2, 28.74], [-4.75, 8.96, 52.67], [-2.94, 9.57, 52.19], [1.88, 5.92, 52.07], [0.97, 3.86, 51.67], [2.14, 6.0, 49.81], [-4.5, 10.8, 49.22], [1.27, 3.97, 49.31], [-2.72, 11.4, 48.65], [1.76, 4.04, 47.08], [-4.93, 8.96, 46.36], [-0.2, 5.28, 46.36], [-3.21, 9.67, 45.64], [0.51, 5.37, 44.16], [2.22, 6.09, 43.44], [-2.51, 9.76, 43.44], [-4.47, 11.01, 42.72], [0.3, 3.55, 41.24], [2.02, 4.27, 40.52], [-3.77, 11.1, 40.52], [-4.67, 9.18, 39.8], [-3.06, 11.19, 38.32], [0.76, 5.6, 37.6], [-3.97, 9.28, 37.6], [2.47, 6.31, 36.88], [-3.54, 9.5, 35.3], [0.37, 3.76, 34.7], [2.98, 6.41, 34.67], [2.15, 4.39, 34.09], [-4.96, 10.72, 32.17], [-1.24, 4.94, 31.85], [-5.85, 8.7, 31.9], [0.54, 5.42, 31.01], [-3.69, 5.81, 52.67], [-1.89, 6.41, 52.19], [-5.47, 6.97, 52.07], [-6.38, 4.91, 51.67], [-5.22, 7.05, 49.81], [-3.45, 7.65, 49.22], [-6.09, 5.02, 49.31], [-1.67, 8.25, 48.65], [-5.59, 5.09, 47.08], [-3.87, 5.8, 46.36], [0.85, 2.13, 46.36], [-2.16, 6.52, 45.64], [-6.85, 6.42, 44.16], [-5.13, 7.14, 43.44], [-1.46, 6.61, 43.44], [-3.42, 7.85, 42.72], [-7.06, 4.6, 41.24], [-5.34, 5.32, 40.52], [-2.71, 7.94, 40.52], [-3.62, 6.03, 39.8], [-2.01, 8.04, 38.32], [-6.6, 6.65, 37.6], [-2.92, 6.12, 37.6], [-4.88, 7.36, 36.88], [-2.45, 6.3, 35.3], [-7.03, 4.81, 34.74], [-4.34, 7.45, 34.71], [-5.22, 5.4, 34.2], [-3.88, 7.64, 32.35], [-0.09, 1.85, 31.89], [-4.85, 5.63, 32.04], [-6.68, 6.71, 31.49], [-2.64, 2.65, 52.67], [-0.84, 3.26, 52.19], [-4.42, 3.81, 52.07], [-1.13, 10.17, 51.67], [-4.17, 3.9, 49.81], [-2.4, 4.5, 49.22], [-0.83, 10.27, 49.31], [-0.62, 5.09, 48.65], [-0.34, 10.35, 47.08], [-2.82, 2.65, 46.36], [-2.3, 11.59, 46.36], [-1.11, 3.37, 45.64], [-5.8, 3.27, 44.16], [-4.08, 3.98, 43.44], [-0.41, 3.46, 43.44], [-2.37, 4.7, 42.72], [-1.8, 9.86, 41.24], [-4.29, 2.16, 40.52], [-1.66, 4.79, 40.52], [-2.57, 2.88, 39.8], [-0.96, 4.88, 38.32], [-5.55, 3.5, 37.6], [-1.87, 2.97, 37.6], [-3.83, 4.21, 36.88], [-1.4, 3.12, 35.28], [-1.78, 10.05, 34.63], [-3.32, 4.23, 34.74], [-4.21, 2.21, 33.96], [-3.02, 4.39, 32.45], [-3.21, 11.39, 31.37], [-3.75, 2.36, 31.79], [-5.45, 3.72, 30.94], [2.61, 7.91, 52.67], [-8.2, 4.31, 52.19], [0.83, 9.07, 52.07], [-0.08, 7.02, 51.67], [1.09, 9.15, 49.81], [-1.35, 1.34, 49.22], [0.22, 7.12, 49.31], [0.43, 1.94, 48.65], [0.71, 7.19, 47.08], [2.43, 7.91, 46.36], [-1.25, 8.43, 46.36], [-0.06, 0.22, 45.64], [-0.55, 8.52, 44.16], [1.17, 9.24, 43.44], [-7.76, 4.51, 43.44], [-1.31, 1.55, 42.72], [-0.75, 6.7, 41.24], [0.96, 7.42, 40.52], [-0.61, 1.64, 40.52], [2.68, 8.13, 39.8], [0.09, 1.73, 38.32], [-0.29, 8.75, 37.6], [3.38, 8.23, 37.6], [1.42, 9.47, 36.88], [3.79, 8.41, 35.28], [-0.7, 6.88, 34.62], [1.89, 9.51, 34.67], [1.06, 7.46, 33.91], [-1.92, 1.2, 32.31], [-2.13, 8.16, 31.57], [1.53, 7.57, 31.73], [-0.26, 8.73, 30.84]], "relaxed_positions_A": [[-2.1, 6.47, 7.99], [-4.2, 4.08, 7.81], [-4.21, 4.3, 10.65], [-2.1, 6.2, 10.77], [-2.1, 6.31, 13.79], [-4.2, 4.2, 13.79], [-4.2, 4.2, 16.76], [-2.1, 6.31, 16.76], [-2.1, 6.31, 19.74], [-4.2, 4.2, 19.74], [-4.2, 4.2, 22.71], [-2.1, 6.31, 22.71], [-2.03, 6.41, 25.9], [-4.2, 4.19, 25.58], [-4.37, 4.27, 28.91], [-2.12, 6.33, 28.79], [-2.1, 10.68, 7.99], [-4.2, 8.29, 7.81], [-4.21, 8.5, 10.65], [-2.1, 10.41, 10.77], [-2.1, 10.51, 13.79], [-4.2, 8.41, 13.79], [-4.2, 8.41, 16.76], [-2.1, 10.51, 16.76], [-2.1, 10.51, 19.74], [-4.2, 8.41, 19.74], [-4.2, 8.41, 22.71], [-2.1, 10.51, 22.71], [-2.06, 10.69, 25.72], [-4.19, 8.37, 25.72], [-4.18, 8.61, 28.48], [-2.12, 10.48, 28.52], [-6.3, 6.47, 7.99], [-4.2, 12.49, 7.81], [-0.0, 0.09, 10.65], [-6.3, 6.2, 10.77], [-6.31, 6.31, 13.79], [0.0, 0.0, 13.79], [0.0, 0.0, 16.76], [-6.31, 6.31, 16.76], [-6.31, 6.31, 19.74], [0.0, 0.0, 19.74], [0.0, 0.0, 22.71], [-6.31, 6.31, 22.71], [-6.32, 6.45, 25.86], [-4.19, 12.61, 25.71], [0.05, 0.35, 28.65], [-6.3, 6.39, 28.61], [2.1, 6.47, 7.99], [0.0, 4.08, 7.81], [-0.0, 4.3, 10.65], [2.1, 6.2, 10.77], [2.1, 6.31, 13.79], [0.0, 4.2, 13.79], [0.0, 4.2, 16.76], [2.1, 6.31, 16.76], [2.1, 6.31, 19.74], [0.0, 4.2, 19.74], [0.0, 4.2, 22.71], [2.1, 6.31, 22.71], [2.06, 6.49, 25.76], [0.0, 4.19, 25.68], [0.25, 4.75, 29.2], [2.24, 6.47, 28.59], [-2.1, 2.27, 7.99], [0.0, 8.29, 7.81], [-0.0, 8.5, 10.65], [-2.1, 2.0, 10.77], [-2.1, 2.1, 13.79], [0.0, 8.41, 13.79], [0.0, 8.41, 16.76], [-2.1, 2.1, 16.76], [-2.1, 2.1, 19.74], [0.0, 8.41, 19.74], [0.0, 8.41, 22.71], [-2.1, 2.1, 22.71], [-2.12, 2.29, 25.89], [-0.0, 8.39, 25.64], [-0.07, 8.61, 29.0], [-2.1, 2.17, 28.81], [-4.91, 8.9, 52.72], [-3.11, 9.51, 52.24], [1.72, 5.86, 52.13], [0.81, 3.81, 51.72], [1.97, 5.94, 49.87], [-4.67, 10.74, 49.28], [1.1, 3.91, 49.37], [-2.89, 11.34, 48.7], [1.6, 3.98, 47.14], [-5.09, 8.9, 46.42], [-0.37, 5.22, 46.42], [-3.38, 9.62, 45.7], [0.34, 5.31, 44.22], [2.05, 6.03, 43.5], [-2.68, 9.71, 43.5], [-4.64, 10.95, 42.78], [0.13, 3.49, 41.3], [1.85, 4.21, 40.58], [-3.93, 11.04, 40.58], [-4.84, 9.13, 39.86], [-3.23, 11.13, 38.38], [0.59, 5.54, 37.66], [-4.14, 9.22, 37.66], [2.31, 6.26, 36.94], [-3.64, 9.44, 35.4], [0.24, 3.69, 34.81], [2.88, 6.37, 34.7], [2.01, 4.31, 34.19], [-5.16, 10.64, 32.44], [-1.2, 4.96, 31.93], [-5.88, 8.69, 31.98], [0.52, 5.44, 31.0], [-3.86, 5.75, 52.72], [-2.06, 6.36, 52.24], [-5.64, 6.91, 52.13], [-6.55, 4.86, 51.72], [-5.39, 6.99, 49.87], [-3.62, 7.59, 49.28], [-6.25, 4.96, 49.37], [-1.84, 8.19, 48.7], [-5.76, 5.03, 47.14], [-4.04, 5.75, 46.42], [0.69, 2.07, 46.42], [-2.33, 6.46, 45.7], [-7.02, 6.37, 44.22], [-5.3, 7.08, 43.5], [-1.62, 6.56, 43.5], [-3.58, 7.8, 42.78], [-7.23, 4.55, 41.3], [-5.51, 5.26, 40.58], [-2.88, 7.89, 40.58], [-3.79, 5.98, 39.86], [-2.18, 7.98, 38.38], [-6.77, 6.59, 37.66], [-3.09, 6.07, 37.66], [-5.05, 7.31, 36.94], [-2.6, 6.28, 35.43], [-7.14, 4.76, 34.75], [-4.46, 7.41, 34.75], [-5.34, 5.36, 34.16], [-3.86, 7.62, 32.43], [-0.07, 1.9, 31.95], [-4.81, 5.61, 32.0], [-6.65, 6.74, 31.46], [-2.81, 2.6, 52.72], [-1.01, 3.2, 52.24], [-4.59, 3.76, 52.13], [-1.3, 10.11, 51.72], [-4.34, 3.84, 49.87], [-2.56, 4.44, 49.28], [-1.0, 10.21, 49.37], [-0.78, 5.04, 48.7], [-0.51, 10.29, 47.14], [-2.99, 2.6, 46.42], [-2.47, 11.53, 46.42], [-1.28, 3.31, 45.7], [-5.97, 3.21, 44.22], [-4.25, 3.93, 43.5], [-0.57, 3.4, 43.5], [-2.53, 4.64, 42.78], [-1.97, 9.8, 41.3], [-4.46, 2.11, 40.58], [-1.83, 4.73, 40.58], [-2.74, 2.82, 39.86], [-1.13, 4.83, 38.38], [-5.72, 3.44, 37.66], [-2.04, 2.91, 37.66], [-4.0, 4.15, 36.94], [-1.54, 3.08, 35.42], [-1.9, 10.02, 34.66], [-3.46, 4.21, 34.81], [-4.34, 2.2, 33.97], [-2.92, 4.46, 32.69], [-3.63, 11.72, 31.1], [-3.69, 2.44, 31.84], [-4.72, 3.94, 30.63], [2.44, 7.85, 52.72], [-8.36, 4.26, 52.24], [0.67, 9.01, 52.13], [-0.24, 6.96, 51.72], [0.92, 9.09, 49.87], [-1.51, 1.29, 49.28], [0.05, 7.06, 49.37], [0.27, 1.88, 48.7], [0.54, 7.14, 47.14], [2.26, 7.85, 46.42], [-1.42, 8.38, 46.42], [-0.22, 0.16, 45.7], [-0.71, 8.47, 44.22], [1.0, 9.18, 43.5], [-7.93, 4.45, 43.5], [-1.48, 1.49, 42.78], [-0.92, 6.65, 41.3], [0.8, 7.36, 40.58], [-0.78, 1.58, 40.58], [2.51, 8.08, 39.86], [-0.08, 1.67, 38.38], [-0.46, 8.69, 37.66], [3.21, 8.17, 37.66], [1.25, 9.41, 36.94], [3.69, 8.39, 35.39], [-0.85, 6.88, 34.74], [1.78, 9.49, 34.72], [0.9, 7.47, 34.03], [-1.92, 1.26, 32.44], [-2.12, 8.21, 31.65], [1.5, 7.59, 31.87], [-0.24, 8.76, 30.94]], "largest_force_eV_per_A": 0.033}, "notes_on_the_results": {"warnings": ["In r²SCAN's narrower gaps the two crystals' bands overlap, so charge that passes between them may make the offsets too small.", "The crystals have begun to react or mix, and the values include that. These atoms have lost at least half of their shortest bonds to their own crystal, and are bonded to the other: 1 Hg of HgCdO₂ (from O to Ge)."]}, "run_times": ["structure search with the learned potential PET-MAD and D3 (208 atoms): 425 s on 16 vCPUs (AMD EPYC).", "r²SCAN+rVV10 potentials and edges of a bulk crystal in our DFT code, 2 runs (2 to 4 atoms): 3 to 4 s each on 16 vCPUs (AMD EPYC).", "HSE06 band edges of a bulk crystal in our DFT code, 2 runs (2 to 4 atoms): 5 to 6 s each on 16 vCPUs (AMD EPYC).", "r²SCAN+rVV10 relaxation of a slab in our DFT code, 3 runs (80 to 208 atoms): 118 to 1,922 s each on 16 vCPUs (Intel Xeon).", "r²SCAN+rVV10 single point of a slab in our DFT code, 3 runs (80 to 208 atoms): 31 to 554 s each on 16 vCPUs (Intel Xeon)."]}